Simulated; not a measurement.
{"formula": "YCmS3", "space_group": "Cmcm", "property": "effective masses", "method": {"name": "r²SCAN without spin–orbit coupling or phonons, as the bare bands' conductivity masses, averaged over each edge's carriers at 300 K", "program": "The DFT code and BoltzTraP2 26.3.1", "known_error": "We have no test on magnets or on f bands, whose masses depend strongly on the functional."}, "notes": ["A carrier's mass is the harmonic mean over directions.", "The distance to the next band is the least at one k-point, among the states within 0.1 eV of the edge.", "The moments are held in their order, which a real crystal may have lost at 300 K. Another order, even of nearly the same energy, can halve or double a heavy mass.", "In reality an actinide's 5f bands are much changed by spin–orbit coupling and by correlation, which are left out, so the figures for any edge that is made of them are only a rough guide.", "The remaining notes are on the crystal's structure and ground state.", "Nearly all the compounds of Cm from which the hull is built are copies of like elements' compounds, so a missing competing phase is likelier than usual.", "The gap in r²SCAN is typically 20 to 30% too narrow, by our tests.", "r²SCAN can choose the wrong magnetic order, or give one to a crystal that really has none."], "values": {"electron_mass_mₑ": 0.62, "electron_masses_by_direction_mₑ": {"along a": 0.43, "along b": 0.78, "along c": 0.79}, "electron_density_of_states_mass_mₑ": 0.63, "effective_density_of_conduction_states_at_300_K_per_cm3": 1.3e+19, "distance_to_the_next_conduction_band_of_its_spin_eV": 0.58, "hole_mass_mₑ": 0.76, "hole_masses_by_direction_mₑ": {"along c": 0.37, "along b": 1.6, "along a": 1.7}, "hole_density_of_states_mass_mₑ": 0.92, "effective_density_of_valence_states_at_300_K_per_cm3": 2.2e+19, "distance_to_the_next_valence_band_of_its_spin_eV": 0.31}, "structure": {"cell": {"a": 3.868, "b": 12.691, "c": 9.564}, "sites": [["Y", "4a", 0, 0, 0], ["Cm", "4c", 0, 0.2512, 0.25], ["S", "4c", 0, 0.9059, 0.25], ["S", "8f", 0, 0.3559, 0.5679]], "relaxed_in": "r²SCAN", "starting_structure": "a guess, made by putting other elements into another crystal's structure, with its cell estimated from like compounds, by learned potentials and a fit to DFT's volumes"}, "ground_state": {"method": "r²SCAN", "program": "dft", "energy_above_hull_meV_per_atom": 13, "magnetic_order": "antiferromagnetic"}, "notes_on_the_results": {"notes": ["The magnetic cell is twice as large as the crystal's primitive cell. That folds the bands, so the next band can be the same one, brought from another wavevector."]}, "run_times": {"this_property": ["r²SCAN single point with band energies, 6 runs (20 atoms, 96 k-points, spin-polarised): from 67 s (bands at 180 k-points) to 3.0 min (bands at 320 k-points) on 16 vCPUs, summing to 11 min.", "BoltzTraP2, band interpolation and Boltzmann transport (20 atoms, 10 bands, 646 irreducible k-points): 17 s on 4 vCPUs (Intel Xeon).", "Together these used 2.8 vCPU-hours."]}}